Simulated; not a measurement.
{"series": "Ordered monolayers: R = 12,12,12-trifluorododecyl; bare Ag(111); 3.47 molecules per nm²", "what_changes": "the head", "about": "These values are gathered from the members' own records, and the series may have further members that aren't given here. A pair of members is compared in the methods that have both. The methods disagree on it if two put it in opposite orders, each by more than any stated margin, and it's otherwise too close to tell if one is within that margin. Signs are counted likewise. A percentage is null where the mean size is within the margin. Agreement between methods doesn't show that they're right.", "quantities": [{"quantity": "the energy of the equation, per molecule, in eV", "methods_and_checks": ["Plane-wave PAW DFT in VASP 6.6.1, at 0 K with no vibrations. rev-vdW-DF2 relaxed the structures, and r²SCAN+rVV10, optB88-vdW and BEEF-vdW are single points on those. These calculations missed our marks against measured monolayers, as their changes of work function are off by 69 to 87%, mostly too negative, and their energies are unchecked. A second, harder search of 55 random layers found a packing over 0.1 eV lower for 3 of them, by up to 0.3 eV (16%). It moved their changes of work function, which depend strongly on the packing, by about 0.14 eV (12%) on average, and by up to 1.6 eV."], "members": [{"member": "R–COOH → RCOO* + ½ H₂", "rev-vdW-DF2": -1.21, "r²SCAN+rVV10": -1.43, "optB88-vdW": -1.74, "BEEF-vdW": -0.91}, {"member": "R–PO(OH)₂ → RPO₃H* + ½ H₂", "rev-vdW-DF2": -2.02, "r²SCAN+rVV10": -2.31, "optB88-vdW": -2.59, "BEEF-vdW": -1.63}, {"member": "R–SH → RS* + ½ H₂", "rev-vdW-DF2": -1.72, "r²SCAN+rVV10": -1.89, "optB88-vdW": -2.15, "BEEF-vdW": -1.21}], "agreement": {"margin": 0.1, "all methods": {"on_each_member's_sign": {"agree": 3, "disagree": 0}, "on_each_pair's_order": {"agree": 3, "disagree": 0}}, "r²SCAN+rVV10 against rev-vdW-DF2": {"on_each_member's_sign": {"agree": 3, "disagree": 0}, "on_each_pair's_order": {"agree": 3, "disagree": 0}, "mean_difference": -0.227, "mean_absolute_difference_as_percent_of_the_mean_size": 13.7, "mean_absolute_difference_in_changes_between_members_as_percent_of_their_mean_size": 14.8}, "optB88-vdW against rev-vdW-DF2": {"on_each_member's_sign": {"agree": 3, "disagree": 0}, "on_each_pair's_order": {"agree": 3, "disagree": 0}, "mean_difference": -0.51, "mean_absolute_difference_as_percent_of_the_mean_size": 30.9, "mean_absolute_difference_in_changes_between_members_as_percent_of_their_mean_size": 17.3}, "BEEF-vdW against rev-vdW-DF2": {"on_each_member's_sign": {"agree": 3, "disagree": 0}, "on_each_pair's_order": {"agree": 3, "disagree": 0}, "mean_difference": 0.4, "mean_absolute_difference_as_percent_of_the_mean_size": 24.2, "mean_absolute_difference_in_changes_between_members_as_percent_of_their_mean_size": 25.9}}}, {"quantity": "the change of work function, in eV", "methods_and_checks": ["Plane-wave PAW DFT in VASP 6.6.1, at 0 K with no vibrations. rev-vdW-DF2 relaxed the structures, and r²SCAN+rVV10, optB88-vdW and BEEF-vdW are single points on those. These calculations missed our marks against measured monolayers, as their changes of work function are off by 69 to 87%, mostly too negative, and their energies are unchecked. A second, harder search of 55 random layers found a packing over 0.1 eV lower for 3 of them, by up to 0.3 eV (16%). It moved their changes of work function, which depend strongly on the packing, by about 0.14 eV (12%) on average, and by up to 1.6 eV."], "members": [{"member": "R–COOH → RCOO* + ½ H₂", "rev-vdW-DF2": 0.44, "r²SCAN+rVV10": 0.5, "optB88-vdW": 0.48, "BEEF-vdW": 0.63}, {"member": "R–PO(OH)₂ → RPO₃H* + ½ H₂", "rev-vdW-DF2": 0.66, "r²SCAN+rVV10": 0.72, "optB88-vdW": 0.69, "BEEF-vdW": 0.85}, {"member": "R–SH → RS* + ½ H₂", "rev-vdW-DF2": 0.41, "r²SCAN+rVV10": 0.5, "optB88-vdW": 0.45, "BEEF-vdW": 0.62}], "agreement": {"margin": 0.3, "all methods": {"on_each_member's_sign": {"agree": 3, "disagree": 0}, "on_each_pair's_order": {"agree": 0, "disagree": 0, "too_close_to_tell": 3}}, "r²SCAN+rVV10 against rev-vdW-DF2": {"on_each_member's_sign": {"agree": 3, "disagree": 0}, "on_each_pair's_order": {"agree": 0, "disagree": 0, "too_close_to_tell": 3}, "mean_difference": 0.07, "mean_absolute_difference_as_percent_of_the_mean_size": 13.9, "mean_absolute_difference_in_changes_between_members_as_percent_of_their_mean_size": null}, "optB88-vdW against rev-vdW-DF2": {"on_each_member's_sign": {"agree": 3, "disagree": 0}, "on_each_pair's_order": {"agree": 0, "disagree": 0, "too_close_to_tell": 3}, "mean_difference": 0.0367, "mean_absolute_difference_as_percent_of_the_mean_size": 7.3, "mean_absolute_difference_in_changes_between_members_as_percent_of_their_mean_size": null}, "BEEF-vdW against rev-vdW-DF2": {"on_each_member's_sign": {"agree": 3, "disagree": 0}, "on_each_pair's_order": {"agree": 0, "disagree": 0, "too_close_to_tell": 3}, "mean_difference": 0.197, "mean_absolute_difference_as_percent_of_the_mean_size": 39.1, "mean_absolute_difference_in_changes_between_members_as_percent_of_their_mean_size": null}}}]}